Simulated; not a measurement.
{"material": "P2₁ HfZrO₄(102) [ferroelectric hafnia (210)] on R-3 CaPdF₆(01-12)", "family": "junctions of semiconductors and insulators", "design": {"substrate": "CaPdF6", "film": "HfZrO4 P2_1", "fit": 1}, "method": "One abrupt interface between two stoichiometric slabs in vacuum, at 0 K, with the film strained to the substrate. Indices are on the axes of each space group's standard setting. Each crystal was relaxed beforehand in r²SCAN+rVV10 in VASP. The learned potential PET-MAD ranked its faces and endings, and with D3 chose the arrangement, and but for magnetic metals and some other magnets set the film's thinning and inner displacements and each slab's far face, which DFT holds as they are. r²SCAN+rVV10 in our DFT code (PAW, 480 eV, dipole correction) relaxed up to 6 Å on each side of the interface, and the same atoms of each slab alone, for up to three pairs of endings. The values are those of the pair with the highest work of separation less the cost of its two cuts, which is the potential's less what the bare slabs gain in DFT. Band edges are those of the unstrained bulk crystals in HSE06, plus any spin–orbit shift from r²SCAN in VASP, lined up by the atoms' potentials in each slab's middle, and followed to the interface along any field there.", "check_against_measurements": {"summary": "The valence offsets were compared with published measurements on 103 pairs, whatever face was measured, and the conduction offsets on 40, many of them derived from measured gaps. They were 0.91 and 0.93 eV off (root mean square). Half of the valence offsets were within 0.38 eV, but 19 missed by over 1 eV, and the worst by 3.9 eV. Sorted afterwards, those with a face that is said to be made neutral by a partly filled plane, or with a warning of a field, did no better than predicting no change, and those with a gap of over 6 eV were about 1.2 eV off. The work and the dipole are unchecked. About a fifth of the library was added after this comparison: most of its magnets, ordered alloys and semimetals, every crystal of over 24 atoms, and those with Pr, Nd or a noble gas.", "properties": {"valence offset": {"bar": "missed, with a mean error in a change of 0.92 eV, against a bar of 0.35 and 1.76 for predicting no change", "least_change_taken_as_resolved": "0.95 eV"}, "conduction offset": {"bar": "missed, with a mean error in a change of 0.70 eV, against a bar of 0.35 and 1.42 for predicting no change", "least_change_taken_as_resolved": "0.95 eV"}}}, "known_limit": "Our DFT code often warns that a k-mesh, which is shifted off Γ, lacks the crystal's symmetry. For 107 bulk crystals with that warning, the HSE06 gaps were within 0.1 eV of VASP's. Its effect on the slabs is untested.", "warnings": ["HfZrO₄ is a small ordered cell, which stands for a crystal whose mixed atoms are usually disordered. Its gap and band edges may differ from a random one's by a few tenths of an eV.", "Nothing tests how far the two crystals would react in time, or whether this interface could be grown. Other faces, endings or oxygen contents can give very different values."], "substrate": {"formula": "CaPdF6", "space_group": "R-3", "lattice_lengths_A": [5.058, 5.058, 14.7], "face": "(01-12)", "cells_in_the_ending": 1, "outer_planes_before_relaxing": "F, F₂ at 1.0 Å, CaPd at 1.7 Å, F₂ at 2.3 Å", "on_the_relaxed_bare_face": "each element's outermost atom lies at a depth of 0.0 Å for F, 1.7 Å for Pd and 1.8 Å for Ca", "hse06_gap_eV": 4.43, "r2scan_rvv10_gap_without_spin_orbit_coupling_eV": 2.65, "spin_orbit_coupling_included": true, "bare_ionisation_energy_eV": 10.4, "bare_electron_affinity_eV": 5.97}, "film": {"formula": "HfZrO4", "space_group": "P2_1", "lattice_lengths_A": [5.039, 5.06, 5.247], "face": "(102)", "cells_in_the_ending": 1, "outer_planes_before_relaxing": "ZrO, HfO₂ at 0.4 Å, O₃ at 0.9 Å, HfO at 1.3 Å", "on_the_relaxed_bare_face": "each element's outermost atom lies at a depth of 0.0 Å for O, 0.7 Å for Hf and 0.8 Å for Zr", "note": "The lattice lengths are the unstrained crystal's, and the bare levels the strained film's.", "hse06_gap_eV": 5.72, "r2scan_rvv10_gap_without_spin_orbit_coupling_eV": 4.6, "spin_orbit_coupling_included": true, "bare_ionisation_energy_eV": 7.66, "bare_electron_affinity_eV": 1.94}, "fit": "1 cell of HfZrO₄(102) on 2 of CaPdF₆(01-12), with [010] along [2-1-10], in 57.7 Å² and 176 atoms; the film is strained by +0.4% and +0.0% in the plane and +0.0% along its normal", "values": {"valence_offset_eV": 2.01, "conduction_offset_eV": 3.29, "work_of_separation_J_per_m2": 1.08, "shortest_distance_across_A": 2.13, "interface_dipole_eV": -0.74, "alignment": "staggered (type II), with the lower conduction edge in CaPdF₆ and the higher valence edge in HfZrO₄"}, "standard_errors": {}, "definitions": {"valence_offset_eV": "The film's valence edge less the substrate's.", "conduction_offset_eV": "The film's conduction edge less the substrate's.", "work_of_separation_J_per_m2": "The energy to part the interface into two relaxed slabs, with the film still strained.", "shortest_distance_across_A": "The shortest distance between an atom of the substrate and one of the film.", "interface_dipole_eV": "How far joining raises the film's levels against the substrate's, from where a common vacuum level puts them."}, "search": ["the learned potential PET-MAD, with D3's dispersion, relaxed 32 placings, and has a work of separation of 1.28 J/m² for this one", "CaPdF₆ ends, before relaxing and in one cell of its face, in F, F₂ at 1.0 Å, CaPd at 1.7 Å, F₂ at 2.3 Å", "HfZrO₄ ends, before relaxing and in one cell of its face, in ZrO, HfO₂ at 0.4 Å, O₃ at 0.9 Å, HfO at 1.3 Å", "HfZrO₄'s indices are on its ordered cell's axes, and its (102) is the (210) face of its parent ferroelectric hafnia", "HfZrO₄ is chiral, and the search may have laid it in either hand"], "other_endings": [], "bonding": "shortest distance across 2.13 Å (Zr–F, the film's atom first); contacts within 1.17 times their covalent radii and 0.7 Å of both atoms' shortest: Zr–F 1.7 per nm² at 2.13 Å, O–Ca 3.5 per nm² at 2.31–2.35 Å, Hf–F 3.5 per nm² at 2.37–2.38 Å", "structure": {"cell_A": [[5.058, 0.0, 0.0], [0.0, 11.409, 0.0], [0.0, 0.0, 51.2]], "symbols": "F F F Ca Pd F F F F F F Ca Pd F F F F F F Ca Pd F F F F F F Ca Pd F F F F F F Ca Pd F F F F F F Ca Pd F F F F F F Ca Pd F F F F F F Ca Pd F F F F F F Ca Pd F F F F F F Ca Pd F F F O Zr Hf O O O O O O Hf Zr O O Zr Hf O O O O O O Hf Zr O O Zr Hf O O O O O O Hf Zr O O Zr Hf O O O O O O Hf Zr O O Zr Hf O O O O O O Hf Zr O O Zr Hf O O O O O O Hf Zr O O Zr Hf O O O O O O Hf Zr O O Zr Hf O O O O O O Hf Zr O", "substrate_atoms": 80, "positions_from_the_learned_potential_A": [[3.43, 5.68, 6.89], [1.04, 0.58, 7.91], [1.86, 3.66, 7.88], [0.09, 2.44, 8.65], [2.58, 5.33, 8.52], [3.28, 1.29, 9.17], [4.11, 4.36, 9.13], [1.73, 4.96, 10.24], [0.89, 2.14, 10.68], [3.53, 2.76, 11.67], [4.37, 0.16, 11.72], [2.53, 4.68, 12.35], [0.0, 1.83, 12.35], [0.69, 3.51, 12.96], [1.54, 0.91, 13.01], [4.2, 1.52, 14.03], [3.38, 4.38, 14.43], [0.99, 4.99, 15.45], [1.84, 2.39, 15.5], [0.0, 1.22, 16.11], [2.53, 4.07, 16.11], [3.22, 0.04, 16.72], [4.07, 3.15, 16.77], [1.67, 3.76, 17.79], [0.86, 0.92, 18.19], [3.51, 1.53, 19.21], [4.37, 4.64, 19.26], [2.52, 3.46, 19.78], [0.01, 0.6, 19.87], [0.72, 2.29, 20.47], [1.55, 5.37, 20.52], [4.27, 0.29, 21.6], [3.35, 3.34, 21.92], [0.85, 3.62, 22.94], [1.87, 1.05, 22.74], [5.01, 11.33, 23.7], [2.46, 2.73, 23.46], [3.0, 4.41, 24.25], [4.06, 1.91, 24.07], [1.51, 1.93, 24.99], [3.43, 11.38, 6.89], [1.04, 6.28, 7.91], [1.86, 9.36, 7.88], [0.09, 8.15, 8.65], [2.58, 11.03, 8.52], [3.28, 6.99, 9.17], [4.11, 10.07, 9.13], [1.73, 10.66, 10.24], [0.89, 7.84, 10.68], [3.53, 8.47, 11.67], [4.37, 5.86, 11.72], [2.53, 10.39, 12.35], [0.0, 7.53, 12.35], [0.69, 9.21, 12.96], [1.54, 6.61, 13.01], [4.2, 7.22, 14.03], [3.38, 10.08, 14.43], [0.99, 10.7, 15.45], [1.84, 8.1, 15.5], [0.0, 6.92, 16.11], [2.53, 9.78, 16.11], [3.22, 5.75, 16.72], [4.07, 8.86, 16.77], [1.67, 9.47, 17.79], [0.86, 6.62, 18.19], [3.51, 7.23, 19.21], [4.37, 10.34, 19.26], [2.53, 9.16, 19.8], [0.01, 6.32, 19.88], [0.71, 8.0, 20.49], [1.55, 11.06, 20.51], [4.27, 6.05, 21.62], [3.25, 9.07, 21.99], [0.87, 9.3, 23.16], [1.85, 6.77, 22.9], [5.03, 5.53, 23.68], [2.5, 8.42, 23.61], [3.12, 10.07, 24.39], [4.14, 7.6, 24.32], [1.93, 7.61, 25.27], [2.03, 3.31, 44.31], [3.22, 1.99, 43.49], [1.31, 7.65, 43.62], [2.34, 9.18, 44.28], [2.52, 6.03, 43.52], [0.04, 5.93, 43.35], [2.1, 0.36, 43.32], [4.62, 0.32, 43.24], [4.63, 8.41, 42.92], [3.45, 10.11, 42.89], [1.27, 4.41, 42.79], [4.58, 3.17, 42.59], [2.08, 7.89, 41.82], [3.79, 6.52, 41.91], [0.96, 0.61, 41.63], [2.12, 2.49, 41.77], [2.3, 10.42, 41.22], [4.85, 10.36, 41.0], [2.47, 5.02, 41.08], [5.01, 4.98, 40.88], [4.37, 1.41, 40.59], [3.75, 3.34, 40.56], [1.1, 8.85, 40.24], [4.44, 7.66, 40.27], [1.8, 0.82, 39.57], [3.61, 11.13, 39.48], [1.17, 5.23, 39.22], [1.89, 7.11, 39.21], [2.42, 3.5, 38.92], [4.95, 3.43, 38.76], [2.41, 9.55, 38.71], [4.94, 9.48, 38.55], [4.4, 5.86, 38.28], [3.68, 7.77, 38.26], [1.16, 1.91, 37.97], [4.37, 0.79, 37.94], [1.84, 5.27, 37.2], [3.69, 4.15, 37.17], [1.15, 9.7, 36.88], [1.86, 0.2, 36.86], [2.42, 7.99, 36.59], [4.95, 7.92, 36.43], [2.41, 2.63, 36.38], [4.94, 2.56, 36.23], [4.4, 10.35, 35.95], [3.68, 0.85, 35.93], [1.16, 6.39, 35.64], [4.37, 5.28, 35.61], [1.84, 9.76, 34.87], [3.69, 8.64, 34.84], [1.15, 2.78, 34.55], [1.86, 4.69, 34.53], [2.42, 1.07, 34.26], [4.95, 1.0, 34.1], [2.41, 7.12, 34.06], [4.94, 7.05, 33.9], [4.4, 3.43, 33.62], [3.68, 5.34, 33.6], [1.16, 10.88, 33.31], [4.37, 9.77, 33.29], [1.84, 2.84, 32.54], [3.69, 1.72, 32.52], [1.15, 7.27, 32.23], [1.86, 9.17, 32.21], [2.42, 5.56, 31.93], [4.95, 5.49, 31.78], [2.41, 0.2, 31.73], [4.95, 0.09, 31.54], [4.44, 7.93, 31.24], [3.69, 9.82, 31.23], [1.09, 3.92, 31.0], [4.33, 2.77, 30.94], [1.92, 7.38, 30.23], [3.64, 6.21, 30.17], [1.21, 0.3, 29.88], [1.85, 2.21, 29.93], [2.46, 10.08, 29.61], [4.99, 9.99, 29.37], [2.34, 4.68, 29.54], [4.84, 4.56, 29.3], [4.65, 1.12, 28.69], [3.49, 2.98, 28.86], [1.23, 8.46, 28.55], [4.68, 6.98, 28.52], [2.1, 0.52, 27.89], [3.83, 10.63, 27.68], [0.88, 4.99, 27.63], [2.18, 6.59, 27.62], [2.07, 3.37, 27.35], [4.63, 3.28, 27.16], [2.58, 9.1, 27.24], [5.02, 8.96, 26.95], [4.92, 5.81, 26.08], [3.77, 7.4, 26.63], [0.76, 1.71, 26.92], [4.7, 0.21, 26.15]], "relaxed_positions_A": [[3.43, 5.68, 6.89], [1.04, 0.58, 7.91], [1.86, 3.66, 7.88], [0.09, 2.44, 8.65], [2.58, 5.33, 8.52], [3.28, 1.29, 9.17], [4.11, 4.36, 9.13], [1.73, 4.96, 10.24], [0.89, 2.14, 10.68], [3.53, 2.76, 11.67], [4.37, 0.16, 11.72], [2.53, 4.68, 12.35], [0.0, 1.83, 12.35], [0.69, 3.51, 12.96], [1.54, 0.91, 13.01], [4.2, 1.52, 14.03], [3.38, 4.38, 14.43], [0.99, 4.99, 15.45], [1.84, 2.39, 15.5], [0.0, 1.22, 16.11], [2.53, 4.07, 16.11], [3.22, 0.04, 16.72], [4.07, 3.15, 16.77], [1.67, 3.76, 17.79], [0.86, 0.92, 18.19], [3.51, 1.53, 19.21], [4.37, 4.64, 19.26], [2.52, 3.46, 19.81], [0.01, 0.6, 19.88], [0.7, 2.29, 20.45], [1.55, 5.38, 20.5], [4.28, 0.29, 21.6], [3.33, 3.3, 21.9], [0.83, 3.64, 22.89], [1.81, 1.06, 22.73], [5.02, 11.31, 23.81], [2.42, 2.72, 23.45], [2.99, 4.4, 24.23], [4.0, 1.88, 24.06], [1.46, 1.99, 24.97], [3.43, 11.38, 6.89], [1.04, 6.28, 7.91], [1.86, 9.36, 7.88], [0.09, 8.15, 8.65], [2.58, 11.03, 8.52], [3.28, 6.99, 9.17], [4.11, 10.07, 9.13], [1.73, 10.66, 10.24], [0.89, 7.84, 10.68], [3.53, 8.47, 11.67], [4.37, 5.86, 11.72], [2.53, 10.39, 12.35], [0.0, 7.53, 12.35], [0.69, 9.21, 12.96], [1.54, 6.61, 13.01], [4.2, 7.22, 14.03], [3.38, 10.08, 14.43], [0.99, 10.7, 15.45], [1.84, 8.1, 15.5], [0.0, 6.92, 16.11], [2.53, 9.78, 16.11], [3.22, 5.75, 16.72], [4.07, 8.86, 16.77], [1.67, 9.47, 17.79], [0.86, 6.62, 18.19], [3.51, 7.23, 19.21], [4.37, 10.34, 19.26], [2.53, 9.16, 19.84], [0.01, 6.31, 19.88], [0.69, 7.99, 20.48], [1.55, 11.08, 20.48], [4.27, 6.03, 21.6], [3.25, 9.03, 21.95], [0.86, 9.31, 23.13], [1.82, 6.77, 22.9], [5.04, 5.53, 23.76], [2.48, 8.42, 23.6], [3.1, 10.09, 24.35], [4.11, 7.6, 24.29], [1.89, 7.66, 25.25], [2.04, 3.34, 44.29], [3.23, 2.01, 43.47], [1.32, 7.67, 43.6], [2.35, 9.2, 44.26], [2.53, 6.05, 43.5], [0.05, 5.96, 43.32], [2.12, 0.38, 43.3], [4.63, 0.35, 43.22], [4.64, 8.44, 42.9], [3.46, 10.14, 42.87], [1.28, 4.43, 42.77], [4.59, 3.2, 42.57], [2.09, 7.91, 41.79], [3.8, 6.54, 41.88], [0.97, 0.63, 41.61], [2.13, 2.51, 41.75], [2.31, 10.44, 41.19], [4.86, 10.38, 40.98], [2.48, 5.04, 41.06], [5.02, 5.0, 40.86], [4.38, 1.43, 40.57], [3.76, 3.36, 40.54], [1.11, 8.87, 40.22], [4.45, 7.68, 40.25], [1.81, 0.85, 39.55], [3.62, 11.15, 39.46], [1.18, 5.25, 39.19], [1.9, 7.14, 39.19], [2.43, 3.53, 38.89], [4.96, 3.45, 38.74], [2.42, 9.57, 38.69], [4.95, 9.5, 38.53], [4.41, 5.88, 38.26], [3.69, 7.79, 38.24], [1.17, 1.93, 37.95], [4.38, 0.81, 37.92], [1.85, 5.29, 37.18], [3.7, 4.18, 37.15], [1.17, 9.72, 36.86], [1.87, 0.22, 36.84], [2.43, 8.01, 36.57], [4.96, 7.94, 36.41], [2.42, 2.65, 36.36], [4.95, 2.58, 36.2], [4.41, 10.37, 35.93], [3.69, 0.87, 35.91], [1.17, 6.42, 35.62], [4.38, 5.3, 35.59], [1.85, 9.78, 34.85], [3.7, 8.66, 34.82], [1.17, 2.8, 34.53], [1.87, 4.71, 34.51], [2.43, 1.09, 34.24], [4.96, 1.02, 34.08], [2.42, 7.14, 34.03], [4.95, 7.07, 33.88], [4.41, 3.45, 33.6], [3.69, 5.36, 33.58], [1.17, 10.9, 33.29], [4.38, 9.79, 33.26], [1.85, 2.86, 32.52], [3.7, 1.74, 32.5], [1.17, 7.29, 32.2], [1.87, 9.2, 32.18], [2.43, 5.58, 31.91], [4.96, 5.51, 31.75], [2.42, 0.22, 31.71], [4.96, 0.12, 31.5], [4.44, 7.94, 31.2], [3.7, 9.83, 31.24], [1.1, 3.94, 30.99], [4.33, 2.8, 30.9], [1.92, 7.39, 30.19], [3.65, 6.22, 30.18], [1.23, 0.31, 29.89], [1.84, 2.23, 29.88], [2.49, 10.1, 29.59], [5.02, 10.01, 29.35], [2.34, 4.7, 29.5], [4.85, 4.6, 29.29], [4.67, 1.14, 28.67], [3.5, 3.01, 28.85], [1.24, 8.48, 28.54], [4.66, 7.02, 28.49], [2.12, 0.53, 27.86], [3.83, 10.65, 27.69], [0.88, 5.0, 27.62], [2.16, 6.61, 27.56], [2.07, 3.39, 27.32], [4.62, 3.31, 27.15], [2.6, 9.12, 27.21], [5.04, 8.99, 26.91], [4.92, 5.83, 26.04], [3.79, 7.44, 26.64], [0.76, 1.73, 26.96], [4.72, 0.23, 26.12]], "largest_force_eV_per_A": 0.069}, "run_times": ["structure search with the learned potential PET-MAD and D3 (176 atoms): 534 s on 16 vCPUs (AMD EPYC).", "r²SCAN+rVV10 potentials and edges of a bulk crystal in our DFT code, 2 runs (8 to 12 atoms): 9 to 11 s each on 16 vCPUs (AMD EPYC, Intel Xeon).", "HSE06 band edges of a bulk crystal in our DFT code, 2 runs (8 to 12 atoms): 15 to 24 s each on 16 vCPUs (AMD EPYC, Intel Xeon).", "r²SCAN+rVV10 relaxation of a slab in our DFT code, 3 runs (80 to 176 atoms): 83 to 1,528 s each on 16 vCPUs (AMD EPYC, Intel Xeon).", "r²SCAN+rVV10 single point of a slab in our DFT code, 3 runs (80 to 176 atoms): 78 to 385 s each on 16 vCPUs (Intel Xeon)."]}